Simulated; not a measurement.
{"property": "segregation of a dopant, solute or vacancy to a planar fault", "host": "W", "host_structure": "bcc", "fault": "top of the slip by 1/2[1 -1 1] on (1 1 0)", "guest": "Cd on a site of W", "series": ["Guests on sites of W at the top of the slip by 1/2[1 -1 1] on (1 1 0) in bcc W"], "definition": "A segregation energy is that of the cell with the guest at a site, less that with it at the reference, 10.2 Å from the fault's middle. A negative one means that the fault binds the guest. The crystal has slipped by 0.50 of the vector, where its energy is highest, so a negative one lowers the barrier to slip.", "method": "r²SCAN, with plane waves and PAW, in a fixed periodic cell of 120 sites, in which the faults lie 23 Å apart and the guest 9.0 Å from its images. The learned potential PET-MAD, which knows no charge, relaxed 15 starts, with the guest or its neighbours pushed off each site. r²SCAN relaxed every atom, from each ideal site, keeping each start's symmetry, with each atomic plane's centre held sideways. The plane waves faded out smoothly about a cutoff of 390 eV, with Gaussian smearing of 0.2 eV, and energies are taken to zero width. It was relaxed on 4×3×1 k-points, and its energy is on 7×6×2 (generalised). The DFT code's search for lower electronic states ran on each final structure, on the coarser mesh, and included magnetic ones. PBEsol and RPBE repeated the main sites as single points on r²SCAN's structures, at 330 and 330 eV. The structures were scaled by 0.995 for PBEsol and 1.009 for RPBE, which brings the pure host to that functional's own volume. There is no spin–orbit coupling, and no vibration or temperature. Neighbours are listed out to 3.35 Å, or to 1.22 times the nearest one's distance if that is more.", "known_errors": "These segregation energies haven't been checked against measurements. Wider or longer cells, or denser k-meshes, moved the energies of ten substitutional solutes in nonmagnetic elemental metals by 0.005 eV (5%) on average, and at most by 0.02. Larger cells weren't tried in compounds. A search with three times the starts and no symmetry changed one of 13 cases drawn at random, none of them an interstitial, by over 0.01 eV. That was Ni in TiN, by 0.06, which can leave its site in several directions. A metal's expansion is an estimate, corrected by the finer mesh's stress and a guessed stiffness, and can differ by 0.05 Å from its relaxed structure's.", "doubts": ["Some of these results are doubtful; see the notes after them."], "segregation_energy_on_the_site_nearest_the_fault's_middle_eV": {"r2SCAN": -0.965, "PBEsol": -0.875, "RPBE": -0.862}, "agreement": "The methods agree on the sign. They span 0.103, or 11% of their mean size.", "sites": [{"height_ang": -1.22, "segregation_energy_eV": {"r2SCAN": -0.965, "PBEsol": -0.875, "RPBE": -0.862}, "r2SCAN": {"without_the_guest": {"neighbours_ang": "6 W at 2.744, 2 W at 2.796, 4 W at 3.169", "bader_charge_e": 0.0}, "neighbours_ang": "2 W at 2.793, 2 W at 2.798, 2 W at 2.803, 2 W at 2.848, 4 W at 3.152", "move_off_the_site_ang": 0.02, "bader_charge_e": -0.17, "segregation_on_the_coarser_mesh_eV": -1.0}}, {"height_ang": -3.46, "segregation_energy_eV": {"r2SCAN": -0.093, "PBEsol": -0.039, "RPBE": -0.052}, "r2SCAN": {"without_the_guest": {"neighbours_ang": "2 W at 2.738, 6 W at 2.744, 2 W at 3.164, 4 W at 3.169", "bader_charge_e": 0.0}, "neighbours_ang": "3 W at 2.802, 2 W at 2.806, 3 W at 2.811, 1 W at 3.117, 1 W at 3.122, 1 W at 3.147, 3 W at 3.154", "move_off_the_site_ang": 0.02, "bader_charge_e": -0.14, "segregation_on_the_coarser_mesh_eV": -0.079}}, {"height_ang": -5.69, "segregation_energy_eV": {"r2SCAN": 0.061}, "r2SCAN": {"without_the_guest": {"neighbours_ang": "2 W at 2.738, 6 W at 2.744, 4 W at 3.166, 2 W at 3.169", "bader_charge_e": 0.0}, "neighbours_ang": "5 W at 2.801, 3 W at 2.804, 4 W at 3.142, 2 W at 3.149", "move_off_the_site_ang": 0.01, "bader_charge_e": -0.12, "segregation_on_the_coarser_mesh_eV": 0.072}}, {"height_ang": -7.93, "segregation_energy_eV": {"r2SCAN": 0.028}, "r2SCAN": {"without_the_guest": {"neighbours_ang": "8 W at 2.745, 6 W at 3.169", "bader_charge_e": 0.0}, "neighbours_ang": "1 W at 2.798, 6 W at 2.804, 1 W at 2.809, 5 W at 3.145, 1 W at 3.151", "move_off_the_site_ang": 0.0, "bader_charge_e": -0.13, "segregation_on_the_coarser_mesh_eV": 0.047}}, {"height_ang": -10.18, "role": "the reference", "stands_at_eV": 0.0, "r2SCAN": {"without_the_guest": {"neighbours_ang": "8 W at 2.744, 6 W at 3.169", "bader_charge_e": 0.0}, "neighbours_ang": "2 W at 2.801, 6 W at 2.805, 3 W at 3.143, 3 W at 3.148", "move_off_the_site_ang": 0.0, "bader_charge_e": -0.12}}], "change_in_the_fault's_energy_for_each_percent_of_those_sites_mJ_per_m2": {"about": "It's an estimate for dilute guests spread at random, with no segregation. One part sums the energies on the 6 atomic planes of W nearest the fault, and is uncertain by about 3.8, from the reference alone. The other is from the clean fault's energies in the DFT code under biaxial strains of ±2%, as each per cent changes the lattice by +0.055%, taken as alike along all axes.", "r2SCAN": -43.9, "its_parts": {"from_the_sites": -45.0, "from_the_lattice": 1.0}}, "relaxation_volume_at_the_reference_from_the_cell's_pressure_r2SCAN_ang3": 2.6, "clean_fault_r2SCAN": {"energy_mJ_per_m2": 1942, "expansion_along_the_normal_ang": 0.18, "volume_for_each_site_ang3": 16.04}, "perfect_crystal_r2SCAN": {"space_group": "Im-3m (229)", "unstrained_cell_to_which_the_indices_refer": {"a_ang": 3.169, "b_ang": 3.169, "c_ang": 3.169, "alpha": 90.0, "beta": 90.0, "gamma": 90.0}, "bulk_modulus_at_fixed_shape_and_sites_GPa": 319}, "structures_r2SCAN": {"about": "The atoms are those nearest the guest, in Å from it, with z along the fault's normal.", "cell_ang": [[7.318, -5.175, 0.0], [1.83, 10.35, 0.0], [0.457, -1.294, 22.59]], "at_a_height_of_-1.22_ang": ["Cd 0.000 0.000 0.000", "W 2.792 -0.004 0.036", "W -2.795 -0.002 0.034", "W 1.395 -0.014 2.424", "W -1.403 0.012 2.423", "W 0.928 1.317 -2.293", "W -0.932 -1.319 -2.292", "W -0.939 2.686 -0.038", "W 0.934 -2.691 -0.039", "W 1.808 -1.277 -2.242", "W -1.813 1.275 -2.241", "W 1.806 2.582 -0.035", "W -1.812 -2.582 -0.034", "W 0.474 2.601 2.421", "W -0.480 -2.605 2.421", "W 2.278 -2.563 2.393", "W -2.280 2.564 2.398", "W 3.657 -2.586 -0.050", "W 3.661 1.290 -2.266", "W -3.665 -1.294 -2.268", "W -0.010 3.890 -2.272", "W 0.006 -3.892 -2.271", "W -0.002 -0.001 -4.507", "W 3.207 2.587 2.400", "W -3.210 -2.593 2.402", "W 4.128 0.002 2.447", "W 0.457 -1.293 4.653", "W -0.461 1.290 4.654"], "at_the_reference": ["Cd 0.000 0.000 0.000", "W -0.938 2.637 -0.001", "W 2.803 -0.006 -0.002", "W 0.934 1.318 -2.291", "W 0.935 1.318 2.292", "W 0.934 -2.644 -0.001", "W -2.806 0.000 0.000", "W -0.938 -1.326 -2.289", "W -0.938 -1.324 2.292", "W -1.814 1.280 -2.224", "W 1.816 2.566 -0.001", "W 1.812 -1.285 -2.224", "W -1.817 1.280 2.228", "W 1.813 -1.287 2.228", "W -1.818 -2.572 -0.001", "W 3.658 -2.591 -0.001", "W -0.004 3.886 -2.244", "W 3.667 1.290 -2.245", "W -0.004 3.885 2.247", "W 3.667 1.290 2.247", "W -3.669 -1.296 -2.244", "W 0.001 -3.891 -2.244", "W 0.001 -3.891 2.247", "W -3.669 -1.296 2.247", "W -0.002 -0.003 4.495", "W -0.002 -0.003 -4.495"]}, "notes_on_the_results": {"doubts": ["The two farthest sites differ by 0.028 eV, or 3% of the largest energy near the fault, so the reference is that uncertain."]}, "run_times": ["r²SCAN relaxation of the perfect crystal, in the DFT code (1 atoms): 11 s on 8 vCPUs (AMD EPYC).", "r²SCAN single points of the perfect crystal, in the DFT code (10 atoms): 65 s on 8 vCPUs (AMD EPYC).", "r²SCAN relaxations and single points along a slip, in the DFT code (10 atoms): 634 s on 16 vCPUs (AMD EPYC).", "a search of a guest's sites and forms on the learned potential PET-MAD (120 atoms): 29 s on 16 vCPUs (Intel Xeon).", "r²SCAN runs of the wide cell without a guest, in the DFT code, 2 runs (120 atoms): 519 to 864 s each on 16 vCPUs (AMD EPYC, AMD EPYC 9755).", "r²SCAN relaxation and single point of a guest at one site, in the DFT code, 5 runs (120 atoms): 1,411 to 2,598 s each on 16 vCPUs (AMD EPYC 9755, Intel Xeon, Intel Xeon 6975P-C).", "PBEsol search for the perfect crystal's volume, in the DFT code (1 atoms): 5 s on 8 vCPUs (AMD EPYC).", "PBEsol single points on r²SCAN's structures, in the DFT code, 3 runs (120 atoms): 716 to 1,324 s each on 16 vCPUs (AMD EPYC 9755, Intel Xeon 6975P-C).", "RPBE search for the perfect crystal's volume, in the DFT code (1 atoms): 5 s on 8 vCPUs (AMD EPYC).", "RPBE single points on r²SCAN's structures, in the DFT code, 3 runs (120 atoms): 821 to 914 s each on 16 vCPUs (Intel Xeon 6975P-C)."]}